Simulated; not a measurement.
{"material": "I4₁/amd CaCrO₄(101) on C2/m Al₂O₃(100)", "family": "junctions of semiconductors and insulators", "design": {"substrate": "Al2O3 C2/m", "film": "CaCrO4", "fit": 1}, "method": "One abrupt interface between two stoichiometric slabs in vacuum, at 0 K, with the film strained to the substrate. Indices are on the axes of each space group's standard setting. Each crystal was relaxed beforehand in r²SCAN+rVV10 in VASP. The learned potential PET-MAD ranked its faces and endings, and with D3 chose the arrangement, and but for magnetic metals and some other magnets set the film's thinning and inner displacements and each slab's far face, which DFT holds as they are. r²SCAN+rVV10 in our DFT code (PAW, 480 eV, dipole correction) relaxed up to 6 Å on each side of the interface, and the same atoms of each slab alone, for up to three pairs of endings. The values are those of the pair with the highest work of separation less the cost of its two cuts, which is the potential's less what the bare slabs gain in DFT. Band edges are those of the unstrained bulk crystals in HSE06, plus any spin–orbit shift from r²SCAN in VASP, lined up by the atoms' potentials in each slab's middle, and followed to the interface along any field there.", "check_against_measurements": {"summary": "The valence offsets were compared with published measurements on 103 pairs, whatever face was measured, and the conduction offsets on 40, many of them derived from measured gaps. They were 0.91 and 0.93 eV off (root mean square). Half of the valence offsets were within 0.38 eV, but 19 missed by over 1 eV, and the worst by 3.9 eV. Sorted afterwards, those with a face that is said to be made neutral by a partly filled plane, or with a warning of a field, did no better than predicting no change, and those with a gap of over 6 eV were about 1.2 eV off. The work and the dipole are unchecked. About a fifth of the library was added after this comparison: most of its magnets, ordered alloys and semimetals, every crystal of over 24 atoms, and those with Pr, Nd or a noble gas.", "properties": {"valence offset": {"bar": "missed, with a mean error in a change of 0.92 eV, against a bar of 0.35 and 1.76 for predicting no change", "least_change_taken_as_resolved": "0.95 eV"}, "conduction offset": {"bar": "missed, with a mean error in a change of 0.70 eV, against a bar of 0.35 and 1.42 for predicting no change", "least_change_taken_as_resolved": "0.95 eV"}}}, "known_limit": "Our DFT code often warns that a k-mesh, which is shifted off Γ, lacks the crystal's symmetry. For 107 bulk crystals with that warning, the HSE06 gaps were within 0.1 eV of VASP's. Its effect on the slabs is untested.", "warnings": ["Nothing tests how far the two crystals would react in time, or whether this interface could be grown. Other faces, endings or oxygen contents can give very different values."], "substrate": {"formula": "Al2O3", "space_group": "C2/m", "lattice_lengths_A": [11.754, 2.903, 5.61], "face": "(100)", "cells_in_the_ending": 1, "outer_planes_before_relaxing": "AlO₂, Al at 0.9 Å, O₂ at 2.0 Å", "on_the_relaxed_bare_face": "each element's outermost atom lies at a depth of 0.0 Å for O and 0.3 Å for Al", "hse06_gap_eV": 6.64, "r2scan_rvv10_gap_without_spin_orbit_coupling_eV": 5.57, "spin_orbit_coupling_included": false, "bare_ionisation_energy_eV": 7.94, "bare_electron_affinity_eV": 1.3}, "film": {"formula": "CaCrO4", "space_group": "I4_1/amd", "lattice_lengths_A": [7.217, 7.217, 6.256], "face": "(101)", "cells_in_the_ending": 1, "outer_planes_before_relaxing": "Ca, O₂ at 0.4 Å, O at 0.7 Å, CrO at 1.1 Å", "on_the_relaxed_bare_face": "each element's outermost atom lies at a depth of 0.0 Å for O, 0.0 Å for Ca and 0.8 Å for Cr", "note": "The lattice lengths are the unstrained crystal's, and the bare levels the strained film's.", "hse06_gap_eV": 3.56, "r2scan_rvv10_gap_without_spin_orbit_coupling_eV": 2.47, "spin_orbit_coupling_included": false, "bare_ionisation_energy_eV": 6.63, "bare_electron_affinity_eV": 3.07}, "fit": "2 cells of CaCrO₄(101) on 4 of Al₂O₃(100), with [1-1-1] along [010], in 65.1 Å² and 256 atoms; the film is strained by −1.6% and −4.0% in the plane and +2.6% along its normal", "values": {"valence_offset_eV": -0.08, "conduction_offset_eV": -3.16, "work_of_separation_J_per_m2": 0.77, "shortest_distance_across_A": 1.97, "interface_dipole_eV": -1.39, "alignment": "between types I and II, as the two valence edges are nearly level"}, "standard_errors": {}, "definitions": {"valence_offset_eV": "The film's valence edge less the substrate's.", "conduction_offset_eV": "The film's conduction edge less the substrate's.", "work_of_separation_J_per_m2": "The energy to part the interface into two relaxed slabs, with the film still strained.", "shortest_distance_across_A": "The shortest distance between an atom of the substrate and one of the film.", "interface_dipole_eV": "How far joining raises the film's levels against the substrate's, from where a common vacuum level puts them."}, "search": ["the learned potential PET-MAD, with D3's dispersion, relaxed 32 placings of 2 pairs of endings, and has a work of separation of 0.78 J/m² for this one", "Al₂O₃ ends, before relaxing and in one cell of its face, in AlO₂, Al at 0.9 Å, O₂ at 2.0 Å", "CaCrO₄ ends, before relaxing and in one cell of its face, in Ca, O₂ at 0.4 Å, O at 0.7 Å, CrO at 1.1 Å"], "other_endings": ["in the same DFT with CaCrO₄ ending in O, CrO at 1.7 Å, O₂ at 2.4 Å, Ca at 2.8 Å, which ranks 0.49 J/m² behind: valence offset −2.23 eV, conduction offset −5.31 eV, dipole −0.33 eV and work of separation 0.29 J/m², with a bare ionisation energy of 9.83 eV for CaCrO₄ and O–Al nearest across (its joined cell's furthest atom, of O, moved 0.67 Å; less sure, for charge in r²SCAN's own bands)"], "bonding": "shortest distance across 1.97 Å (O–Al, the film's atom first); contacts within 1.17 times their covalent radii and 0.7 Å of both atoms' shortest: O–Al 3.1 per nm² at 1.97–2.02 Å, Ca–O 4.6 per nm² at 2.34–2.83 Å", "structure": {"cell_A": [[-5.806, 0.0, 0.0], [-2.903, -11.219, 0.0], [0.0, 0.0, 56.0]], "symbols": "O O Al Al O O Al Al O O O O Al Al O O Al Al O O O O Al Al O O Al Al O O O O Al Al O O Al Al O O O O Al Al O O Al Al O O O O Al Al O O Al Al O O O O Al Al O O Al Al O O O O Al Al O O Al Al O O O O Al Al O O Al Al O O O O Al Al O O Al Al O O O O Al Al O O Al Al O O O O Al Al O O Al Al O O O O Al Al O O Al Al O O O O Al Al O O Al Al O O O O Al Al O O Al Al O O O O Al Al O O Al Al O O Ca O O O O Cr Cr O O O O Ca Ca O O O O Cr Cr O O O O Ca Ca O O O O Cr Cr O O O O Ca Ca O O O O Cr Cr O O O O Ca Ca O O O O Cr Cr O O O O Ca Ca O O O O Cr Cr O O O O Ca Ca O O O O Cr Cr O O O O Ca Ca O O O O Cr Cr O O O O Ca", "substrate_atoms": 160, "positions_from_the_learned_potential_A": [[-4.35, -4.47, 7.58], [-4.35, -1.3, 7.61], [-5.81, -0.08, 7.84], [-4.35, -2.89, 8.42], [-5.81, -2.91, 9.44], [-5.8, -0.05, 9.66], [-4.35, -0.09, 10.63], [-5.8, -2.81, 11.32], [-4.35, -1.64, 11.41], [-4.35, -4.16, 11.52], [-5.81, -2.97, 13.27], [-2.9, -5.5, 13.39], [-4.35, -4.33, 13.44], [-5.81, -1.45, 14.2], [-4.35, -1.5, 15.19], [-4.35, -4.2, 15.29], [-5.81, -4.25, 16.28], [-4.35, -1.37, 17.04], [-5.81, -0.2, 17.09], [-2.9, -2.73, 17.21], [-4.35, -1.55, 18.97], [-4.35, -4.08, 19.1], [-5.81, -2.9, 19.14], [-4.35, -0.02, 19.91], [-5.81, -0.07, 20.89], [-5.81, -2.78, 21.0], [-4.35, -2.83, 21.98], [-5.81, -5.56, 22.75], [-4.35, -4.38, 22.79], [-4.35, -1.3, 22.92], [-5.8, -0.12, 24.68], [-2.92, -2.65, 24.78], [-4.36, -1.47, 24.85], [-5.8, -4.2, 25.6], [-4.38, -4.24, 26.63], [-4.35, -1.37, 26.72], [-2.9, -1.39, 27.7], [-4.39, -4.2, 28.59], [-2.9, -2.94, 28.58], [-2.91, -5.44, 28.59], [-1.45, -4.47, 7.58], [-1.45, -1.3, 7.61], [-2.9, -0.08, 7.84], [-1.45, -2.89, 8.42], [-2.9, -2.91, 9.44], [-2.9, -0.05, 9.66], [-1.45, -0.09, 10.63], [-2.9, -2.81, 11.32], [-1.45, -1.64, 11.41], [-1.45, -4.16, 11.52], [-2.9, -2.97, 13.27], [-5.81, -5.5, 13.39], [-1.45, -4.33, 13.44], [-2.9, -1.45, 14.2], [-1.45, -1.5, 15.19], [-1.45, -4.2, 15.29], [-2.9, -4.25, 16.28], [-1.45, -1.37, 17.04], [-2.9, -0.2, 17.09], [-5.81, -2.73, 17.21], [-1.45, -1.55, 18.97], [-1.45, -4.08, 19.1], [-2.9, -2.9, 19.14], [-1.45, -0.02, 19.91], [-2.9, -0.07, 20.89], [-2.9, -2.78, 21.0], [-1.45, -2.83, 21.98], [-2.9, -5.56, 22.75], [-1.45, -4.38, 22.79], [-1.45, -1.3, 22.92], [-2.89, -0.12, 24.67], [-5.8, -2.65, 24.78], [-1.46, -1.48, 24.85], [-2.96, -4.21, 25.6], [-1.48, -4.24, 26.52], [-1.46, -1.36, 26.71], [-5.8, -1.41, 27.7], [-1.51, -4.19, 28.32], [-5.89, -2.97, 28.54], [-5.91, -5.52, 28.6], [-4.35, -10.08, 7.58], [-4.35, -6.91, 7.61], [-5.81, -5.69, 7.84], [-4.35, -8.5, 8.42], [-5.81, -8.52, 9.44], [-5.8, -5.66, 9.66], [-4.35, -5.7, 10.63], [-5.8, -8.42, 11.32], [-4.35, -7.25, 11.41], [-4.35, -9.77, 11.52], [-5.81, -8.58, 13.27], [-2.9, -11.11, 13.39], [-4.35, -9.94, 13.44], [-5.81, -7.06, 14.2], [-4.35, -7.11, 15.19], [-4.35, -9.81, 15.29], [-5.81, -9.86, 16.28], [-4.35, -6.98, 17.04], [-5.81, -5.81, 17.09], [-2.9, -8.34, 17.21], [-4.35, -7.16, 18.97], [-4.35, -9.69, 19.1], [-5.81, -8.51, 19.14], [-4.35, -5.63, 19.91], [-5.81, -5.68, 20.89], [-5.81, -8.39, 21.0], [-4.35, -8.44, 21.98], [-5.81, -11.17, 22.75], [-4.35, -9.99, 22.79], [-4.35, -6.91, 22.92], [-5.8, -5.73, 24.66], [-2.9, -8.27, 24.78], [-4.34, -7.09, 24.84], [-5.76, -9.82, 25.6], [-4.34, -9.84, 26.62], [-4.35, -6.98, 26.7], [-2.89, -6.98, 27.7], [-4.28, -9.74, 28.54], [-2.82, -8.57, 28.47], [-8.66, -11.1, 28.63], [-7.26, -10.08, 7.58], [-7.26, -6.91, 7.61], [-2.9, -5.69, 7.84], [-7.26, -8.5, 8.42], [-2.9, -8.52, 9.44], [-2.9, -5.66, 9.66], [-7.26, -5.7, 10.63], [-2.9, -8.42, 11.32], [-7.26, -7.25, 11.41], [-7.26, -9.77, 11.52], [-2.9, -8.58, 13.27], [-5.81, -11.11, 13.39], [-7.26, -9.94, 13.44], [-2.9, -7.06, 14.2], [-7.26, -7.11, 15.19], [-7.26, -9.81, 15.29], [-2.9, -9.86, 16.28], [-7.26, -6.98, 17.04], [-2.9, -5.81, 17.09], [-5.81, -8.34, 17.21], [-7.26, -7.16, 18.97], [-7.26, -9.69, 19.1], [-2.9, -8.51, 19.14], [-7.26, -5.63, 19.91], [-2.9, -5.68, 20.89], [-2.9, -8.39, 21.0], [-7.26, -8.44, 21.98], [-2.9, -11.17, 22.75], [-7.26, -9.99, 22.79], [-7.26, -6.91, 22.92], [-2.92, -5.73, 24.66], [-5.79, -8.27, 24.78], [-7.26, -7.09, 24.83], [-2.89, -9.81, 25.63], [-7.21, -9.87, 26.57], [-7.26, -6.98, 26.67], [-5.82, -7.03, 27.64], [-7.21, -9.82, 28.39], [-5.8, -8.54, 28.61], [-5.74, -11.08, 28.67], [-2.46, -0.17, 48.39], [-3.76, -9.81, 48.41], [-2.11, -7.74, 48.42], [-4.99, -7.15, 47.77], [-7.03, -10.14, 47.66], [-2.51, -9.11, 47.63], [-5.29, -6.97, 46.19], [-2.24, -0.37, 46.14], [-2.79, -8.89, 46.02], [-5.48, -0.7, 45.38], [-5.59, -8.39, 45.45], [-6.75, -10.33, 45.07], [-3.72, -8.2, 43.87], [-2.02, -6.66, 43.49], [-4.87, -10.17, 43.41], [-7.73, -9.63, 43.07], [-5.42, -7.07, 42.69], [-2.27, -0.37, 42.62], [-8.0, -9.42, 41.44], [-3.39, -8.33, 41.38], [-2.53, -0.16, 41.0], [-6.79, -8.75, 40.57], [-8.3, -10.84, 40.66], [-5.06, -7.21, 40.2], [-6.44, -10.6, 39.02], [-4.72, -9.06, 38.64], [-3.2, -6.97, 38.56], [-1.71, -0.82, 38.22], [-8.11, -9.48, 37.84], [-3.51, -8.39, 37.77], [-1.98, -0.61, 36.59], [-6.09, -10.74, 36.53], [-3.78, -8.18, 36.15], [-3.68, -11.15, 35.72], [-6.64, -7.64, 35.81], [-7.78, -9.62, 35.34], [-4.77, -7.46, 34.18], [-4.44, -0.37, 33.91], [-6.08, -9.32, 33.63], [-3.15, -9.13, 33.14], [-1.87, -0.39, 33.01], [-6.23, -10.82, 32.99], [-3.27, -8.61, 31.6], [-4.26, -7.32, 31.68], [-6.67, -10.76, 31.45], [-7.63, -8.11, 31.07], [-4.0, -9.71, 30.54], [-1.67, -0.71, 30.72], [-6.82, -5.78, 48.39], [-5.22, -4.2, 48.41], [-3.56, -2.13, 48.42], [-0.64, -1.54, 47.77], [-2.68, -4.53, 47.66], [-3.96, -3.5, 47.63], [-0.93, -1.36, 46.19], [-6.6, -5.98, 46.14], [-4.24, -3.28, 46.02], [-4.03, -6.31, 45.38], [-1.24, -2.78, 45.45], [-2.4, -4.72, 45.07], [-5.17, -2.59, 43.87], [-3.48, -1.05, 43.49], [-6.32, -4.56, 43.41], [-3.38, -4.02, 43.07], [-1.07, -1.46, 42.69], [-6.62, -5.98, 42.62], [-3.64, -3.81, 41.44], [-4.84, -2.72, 41.38], [-6.89, -5.77, 41.0], [-2.44, -3.14, 40.57], [-3.95, -5.23, 40.66], [-0.71, -1.6, 40.2], [-2.09, -4.99, 39.02], [-6.17, -3.45, 38.64], [-4.66, -1.36, 38.56], [-6.07, -6.43, 38.22], [-3.76, -3.87, 37.84], [-4.96, -2.78, 37.77], [-6.33, -6.22, 36.59], [-1.73, -5.13, 36.53], [-5.23, -2.57, 36.15], [-5.13, -5.54, 35.72], [-2.29, -2.03, 35.81], [-3.43, -4.01, 35.36], [-6.24, -1.83, 34.14], [-3.02, -5.96, 33.86], [-1.63, -3.75, 33.76], [-4.53, -3.54, 33.24], [-6.24, -6.1, 33.1], [-1.81, -5.21, 33.04], [-4.54, -3.06, 31.68], [-5.8, -2.01, 31.58], [-2.08, -5.05, 31.45], [-3.18, -2.29, 31.34], [-4.71, -4.3, 30.54], [-6.07, -6.38, 30.77]], "relaxed_positions_A": [[-4.35, -4.47, 7.58], [-4.35, -1.3, 7.61], [-5.81, -0.08, 7.84], [-4.35, -2.89, 8.42], [-5.81, -2.91, 9.44], [-5.8, -0.05, 9.66], [-4.35, -0.09, 10.63], [-5.8, -2.81, 11.32], [-4.35, -1.64, 11.41], [-4.35, -4.16, 11.52], [-5.81, -2.97, 13.27], [-2.9, -5.5, 13.39], [-4.35, -4.33, 13.44], [-5.81, -1.45, 14.2], [-4.35, -1.5, 15.19], [-4.35, -4.2, 15.29], [-5.81, -4.25, 16.28], [-4.35, -1.37, 17.04], [-5.81, -0.2, 17.09], [-2.9, -2.73, 17.21], [-4.35, -1.55, 18.97], [-4.35, -4.08, 19.1], [-5.81, -2.9, 19.14], [-4.35, -0.02, 19.91], [-5.81, -0.07, 20.89], [-5.81, -2.78, 21.0], [-4.35, -2.83, 21.98], [-5.81, -5.56, 22.75], [-4.35, -4.38, 22.79], [-4.35, -1.3, 22.92], [-5.8, -0.12, 24.68], [-2.92, -2.65, 24.8], [-4.36, -1.47, 24.85], [-5.81, -4.2, 25.61], [-4.39, -4.24, 26.64], [-4.35, -1.36, 26.72], [-2.91, -1.39, 27.71], [-4.39, -4.2, 28.6], [-2.91, -2.93, 28.59], [-2.91, -5.44, 28.6], [-1.45, -4.47, 7.58], [-1.45, -1.3, 7.61], [-2.9, -0.08, 7.84], [-1.45, -2.89, 8.42], [-2.9, -2.91, 9.44], [-2.9, -0.05, 9.66], [-1.45, -0.09, 10.63], [-2.9, -2.81, 11.32], [-1.45, -1.64, 11.41], [-1.45, -4.16, 11.52], [-2.9, -2.97, 13.27], [-5.81, -5.5, 13.39], [-1.45, -4.33, 13.44], [-2.9, -1.45, 14.2], [-1.45, -1.5, 15.19], [-1.45, -4.2, 15.29], [-2.9, -4.25, 16.28], [-1.45, -1.37, 17.04], [-2.9, -0.2, 17.09], [-5.81, -2.73, 17.21], [-1.45, -1.55, 18.97], [-1.45, -4.08, 19.1], [-2.9, -2.9, 19.14], [-1.45, -0.02, 19.91], [-2.9, -0.07, 20.89], [-2.9, -2.78, 21.0], [-1.45, -2.83, 21.98], [-2.9, -5.56, 22.75], [-1.45, -4.38, 22.79], [-1.45, -1.3, 22.92], [-2.89, -0.13, 24.68], [-5.81, -2.65, 24.8], [-1.46, -1.48, 24.85], [-2.96, -4.21, 25.61], [-1.48, -4.24, 26.54], [-1.46, -1.37, 26.72], [-5.8, -1.41, 27.71], [-1.52, -4.19, 28.34], [-5.89, -2.97, 28.55], [-5.91, -5.52, 28.61], [-4.35, -10.08, 7.58], [-4.35, -6.91, 7.61], [-5.81, -5.69, 7.84], [-4.35, -8.5, 8.42], [-5.81, -8.52, 9.44], [-5.8, -5.66, 9.66], [-4.35, -5.7, 10.63], [-5.8, -8.42, 11.32], [-4.35, -7.25, 11.41], [-4.35, -9.77, 11.52], [-5.81, -8.58, 13.27], [-2.9, -11.11, 13.39], [-4.35, -9.94, 13.44], [-5.81, -7.06, 14.2], [-4.35, -7.11, 15.19], [-4.35, -9.81, 15.29], [-5.81, -9.86, 16.28], [-4.35, -6.98, 17.04], [-5.81, -5.81, 17.09], [-2.9, -8.34, 17.21], [-4.35, -7.16, 18.97], [-4.35, -9.69, 19.1], [-5.81, -8.51, 19.14], [-4.35, -5.63, 19.91], [-5.81, -5.68, 20.89], [-5.81, -8.39, 21.0], [-4.35, -8.44, 21.98], [-5.81, -11.17, 22.75], [-4.35, -9.99, 22.79], [-4.35, -6.91, 22.92], [-5.8, -5.73, 24.67], [-2.9, -8.27, 24.8], [-4.34, -7.09, 24.84], [-5.76, -9.82, 25.61], [-4.34, -9.84, 26.63], [-4.34, -6.98, 26.71], [-2.89, -6.98, 27.71], [-4.28, -9.74, 28.54], [-2.82, -8.57, 28.48], [-8.66, -11.1, 28.64], [-7.26, -10.08, 7.58], [-7.26, -6.91, 7.61], [-2.9, -5.69, 7.84], [-7.26, -8.5, 8.42], [-2.9, -8.52, 9.44], [-2.9, -5.66, 9.66], [-7.26, -5.7, 10.63], [-2.9, -8.42, 11.32], [-7.26, -7.25, 11.41], [-7.26, -9.77, 11.52], [-2.9, -8.58, 13.27], [-5.81, -11.11, 13.39], [-7.26, -9.94, 13.44], [-2.9, -7.06, 14.2], [-7.26, -7.11, 15.19], [-7.26, -9.81, 15.29], [-2.9, -9.86, 16.28], [-7.26, -6.98, 17.04], [-2.9, -5.81, 17.09], [-5.81, -8.34, 17.21], [-7.26, -7.16, 18.97], [-7.26, -9.69, 19.1], [-2.9, -8.51, 19.14], [-7.26, -5.63, 19.91], [-2.9, -5.68, 20.89], [-2.9, -8.39, 21.0], [-7.26, -8.44, 21.98], [-2.9, -11.17, 22.75], [-7.26, -9.99, 22.79], [-7.26, -6.91, 22.92], [-2.92, -5.74, 24.67], [-5.79, -8.27, 24.8], [-7.26, -7.09, 24.84], [-2.89, -9.81, 25.64], [-7.21, -9.87, 26.58], [-7.26, -6.98, 26.68], [-5.81, -7.03, 27.65], [-7.22, -9.82, 28.41], [-5.79, -8.54, 28.61], [-5.74, -11.08, 28.67], [-2.45, -0.17, 48.37], [-3.76, -9.81, 48.39], [-2.1, -7.74, 48.4], [-4.98, -7.15, 47.75], [-7.02, -10.14, 47.64], [-2.5, -9.11, 47.61], [-5.28, -6.97, 46.17], [-2.24, -0.37, 46.12], [-2.78, -8.89, 46.0], [-5.47, -0.7, 45.36], [-5.58, -8.4, 45.43], [-6.74, -10.34, 45.05], [-3.71, -8.2, 43.85], [-2.02, -6.66, 43.47], [-4.86, -10.17, 43.39], [-7.72, -9.64, 43.05], [-5.41, -7.07, 42.67], [-2.26, -0.38, 42.6], [-7.99, -9.43, 41.42], [-3.38, -8.34, 41.36], [-2.53, -0.17, 40.98], [-6.78, -8.75, 40.55], [-8.29, -10.84, 40.64], [-5.06, -7.21, 40.18], [-6.43, -10.61, 39.0], [-4.71, -9.07, 38.62], [-3.2, -6.97, 38.54], [-1.71, -0.82, 38.2], [-8.1, -9.48, 37.82], [-3.5, -8.39, 37.75], [-1.97, -0.61, 36.57], [-6.08, -10.74, 36.51], [-3.77, -8.18, 36.13], [-3.67, -11.16, 35.7], [-6.63, -7.64, 35.79], [-7.77, -9.63, 35.32], [-4.77, -7.46, 34.16], [-4.43, -0.37, 33.91], [-6.09, -9.31, 33.61], [-3.17, -9.12, 33.15], [-1.86, -0.38, 33.0], [-6.22, -10.82, 32.97], [-3.27, -8.61, 31.6], [-4.25, -7.31, 31.66], [-6.66, -10.77, 31.43], [-7.63, -8.14, 31.08], [-4.01, -9.72, 30.55], [-1.67, -0.73, 30.72], [-6.81, -5.78, 48.37], [-5.21, -4.2, 48.39], [-3.56, -2.13, 48.4], [-0.63, -1.54, 47.75], [-2.67, -4.53, 47.64], [-3.96, -3.5, 47.61], [-0.92, -1.36, 46.17], [-6.59, -5.98, 46.12], [-4.23, -3.28, 46.0], [-4.02, -6.31, 45.36], [-1.23, -2.79, 45.43], [-2.39, -4.73, 45.05], [-5.17, -2.6, 43.85], [-3.47, -1.05, 43.47], [-6.31, -4.57, 43.39], [-3.37, -4.03, 43.05], [-1.06, -1.46, 42.67], [-6.61, -5.98, 42.6], [-3.63, -3.82, 41.42], [-4.84, -2.73, 41.36], [-6.88, -5.77, 40.98], [-2.43, -3.14, 40.55], [-3.94, -5.24, 40.64], [-0.7, -1.6, 40.18], [-2.08, -5.0, 39.0], [-6.16, -3.46, 38.62], [-4.65, -1.36, 38.54], [-6.06, -6.43, 38.2], [-3.75, -3.87, 37.82], [-4.95, -2.78, 37.75], [-6.33, -6.22, 36.57], [-1.72, -5.13, 36.51], [-5.22, -2.57, 36.13], [-5.12, -5.55, 35.7], [-2.28, -2.03, 35.79], [-3.42, -4.02, 35.35], [-6.23, -1.82, 34.13], [-3.01, -5.95, 33.85], [-1.64, -3.74, 33.74], [-4.55, -3.55, 33.25], [-6.24, -6.09, 33.08], [-1.81, -5.2, 33.03], [-4.54, -3.07, 31.69], [-5.78, -2.0, 31.58], [-2.08, -5.05, 31.43], [-3.17, -2.32, 31.37], [-4.71, -4.3, 30.55], [-6.09, -6.39, 30.78]], "largest_force_eV_per_A": 0.041}, "run_times": ["structure search with the learned potential PET-MAD and D3 (256 atoms): 1,074 s on 16 vCPUs (AMD EPYC).", "r²SCAN+rVV10 potentials and edges of a bulk crystal in our DFT code, 2 runs (10 to 12 atoms): 5 to 6 s each on 16 vCPUs (Intel Xeon).", "HSE06 band edges of a bulk crystal in our DFT code, 2 runs (10 to 12 atoms): 11 to 27 s each on 16 vCPUs (Intel Xeon).", "r²SCAN+rVV10 relaxation of a slab in our DFT code, 5 runs (96 to 256 atoms): 130 to 814 s each on 16 vCPUs (Intel Xeon).", "r²SCAN+rVV10 single point of a slab in our DFT code, 5 runs (96 to 256 atoms): 54 to 308 s each on 16 vCPUs (Intel Xeon)."]}